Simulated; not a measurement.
{"material": "I4₁/amd YSi₂(001) on Pnma Sb₂Se₃(100)", "family": "metals on semiconductors and insulators", "design": {"substrate": "Sb2Se3", "film": "YSi2", "fit": 1}, "method": "One abrupt interface between two stoichiometric slabs in vacuum, at 0 K, with the film strained to the substrate. Indices are on the axes of each space group's standard setting. Each crystal was relaxed beforehand in r²SCAN+rVV10 in VASP. The learned potential PET-MAD ranked its faces and endings, and with D3 chose the arrangement, and but for magnetic metals and some other magnets set the film's thinning and inner displacements and each slab's far face, which DFT holds as they are. r²SCAN+rVV10 in our DFT code (PAW, 480 eV, dipole correction) relaxed up to 6 Å on each side of the interface, and the same atoms of each slab alone, for up to three pairs of endings. The values are those of the pair with the highest work of separation less the cost of its two cuts, which is the potential's less what the bare slabs gain in DFT. Band edges are those of the unstrained bulk crystals in HSE06, plus any spin–orbit shift from r²SCAN in VASP, lined up by the atoms' potentials in each slab's middle, and followed to the interface along any field there.", "check_against_measurements": {"summary": "The barriers were compared with published measurements on 249 pairs, whatever face was measured and with a pair's two barriers related by its measured gap, and were 0.45 eV off for electrons and 0.53 for holes (root mean square), with the largest misses on wide gaps. Their differences between two substrates under one metal beat predicting none, though for electrons only narrowly without the gaps of over 5 eV, but those between two metals on one substrate didn't: they were 0.44 eV off against 0.38, though 70% of those measured at 0.2 eV or more had the right sign. The works were compared with those of 62 pairs, mostly from liquid drops on ceramics or glass and then raised by 28% (the median by which the solid metals' calculated surface energies exceed their liquids' measured surface tensions), and were 0.76 J/m² too high on average, most of all on nitrides, SiC and diamond, and their differences were worse than predicting none (1.04 against 0.54 J/m²). The dipole is unchecked. Where two metals' barriers were calculated to differ by 0.65 eV or more, the measured difference was typically a third of that, so a ranking of metals is the calculation's, and may not hold in real contacts. The 25 electron barriers that were calculated at 0.6 eV or less, with 1.5 eV or more for holes, were 0.5 eV too low on average. About a fifth of the library was added after this comparison: most of its magnets, ordered alloys and semimetals, every crystal of over 24 atoms, and those with Pr, Nd or a noble gas. Eleven electron barriers with those metals, seven of them Cr's, were then 0.77 eV off, or 0.43 without Cr on BN, which was 2.2 eV too low. Three more were stopped unfinished.", "properties": {"electron barrier": {"bar": "missed, with an error in a change of substrate of 0.63 eV, against a bar of 0.40 and 1.31 for predicting no change", "least_change_taken_as_resolved": "0.65 eV"}, "hole barrier": {"bar": "missed, with an error in a change of substrate of 0.80 eV, against a bar of 0.40 and 1.71 for predicting no change", "least_change_taken_as_resolved": "0.8 eV"}}, "failed": {"a barrier's change between two metals on one substrate": "an error of 0.44 eV, against a bar of 0.40 and 0.38 for predicting no change", "work of separation": "an error in a change of 1.04 J/m², against a bar of 0.45 and 0.54 for predicting no change"}}, "known_limit": "Against measurements of liquid metals on crystals with a gap, this method's works of separation did worse than predicting no change. They are those of ideal, clean faces, and can be many times the measured ones, above all on diamond, SiC and nitrides.", "warnings": ["Nothing tests how far the two crystals would react in time, or whether this interface could be grown. Other faces, endings or oxygen contents can give very different values."], "caution": "Some of these results are doubtful; see the notes after them.", "substrate": {"formula": "Sb2Se3", "space_group": "Pnma", "lattice_lengths_A": [11.993, 3.991, 11.636], "face": "(100)", "cells_in_the_ending": 1, "outer_planes_before_relaxing": "Se, SbSe at 0.9 Å, SbSe at 2.0 Å, SbSe at 3.0 Å", "on_the_relaxed_bare_face": "each element's outermost atom lies at a depth of 0.0 Å for Se and 0.9 Å for Sb", "hse06_gap_eV": 1.34, "r2scan_rvv10_gap_without_spin_orbit_coupling_eV": 1.12, "spin_orbit_coupling_included": true, "bare_ionisation_energy_eV": 5.47, "bare_electron_affinity_eV": 4.13}, "film": {"formula": "YSi2", "space_group": "I4_1/amd", "lattice_lengths_A": [3.953, 3.953, 14.593], "face": "(001)", "cells_in_the_ending": 1, "outer_planes_before_relaxing": "Si, Y at 1.2 Å, Si at 2.4 Å", "on_the_relaxed_bare_face": "each element's outermost atom lies at a depth of 0.0 Å for Si and 1.1 Å for Y", "note": "The lattice lengths are the unstrained crystal's, and the bare levels the strained film's.", "bare_work_function_eV": 4.47}, "fit": "3 cells of YSi₂(001) on 1 of Sb₂Se₃(100), with [010] along [010], in 46.4 Å² and 76 atoms; the film is strained by +1.0% and −1.9% in the plane and +0.9% along its normal", "values": {"electron_barrier_eV": 0.68, "hole_barrier_eV": 0.67, "work_of_separation_J_per_m2": 0.65, "shortest_distance_across_A": 2.32, "interface_dipole_eV": -0.34}, "standard_errors": {}, "definitions": {"electron_barrier_eV": "The substrate's conduction edge less the Fermi level.", "hole_barrier_eV": "The Fermi level less the substrate's valence edge.", "work_of_separation_J_per_m2": "The energy to part the interface into two relaxed slabs, with the film still strained.", "shortest_distance_across_A": "The shortest distance between an atom of the substrate and one of the film.", "interface_dipole_eV": "How far joining raises the film's levels against the substrate's, from where a common vacuum level puts them."}, "search": ["the learned potential PET-MAD, with D3's dispersion, relaxed 32 placings, and has a work of separation of 0.69 J/m² for this one", "Sb₂Se₃ ends, before relaxing and in one cell of its face, in Se, SbSe at 0.9 Å, SbSe at 2.0 Å, SbSe at 3.0 Å", "YSi₂ ends, before relaxing and in one cell of its face, in Si, Y at 1.2 Å, Si at 2.4 Å"], "other_endings": [], "bonding": "shortest distance across 2.32 Å (Si–Se, the film's atom first); contacts within 1.17 times their covalent radii and 0.7 Å of both atoms' shortest: Si–Se 2.2 per nm² at 2.32 Å, Si–Sb 4.3 per nm² at 2.67 Å, Y–Se 4.3 per nm² at 2.87 Å", "structure": {"cell_A": [[3.991, 0.0, 0.0], [0.0, 11.636, 0.0], [0.0, 0.0, 51.84]], "symbols": "Se Sb Se Se Sb Sb Se Se Sb Se Se Sb Se Se Sb Sb Se Se Sb Se Se Sb Se Se Sb Sb Se Se Sb Se Se Sb Se Se Sb Sb Se Se Sb Se Si Y Si Si Y Si Si Y Si Si Y Si Si Y Si Si Y Si Si Y Si Si Y Si Si Y Si Si Y Si Si Y Si Si Y Si", "substrate_atoms": 40, "positions_from_the_learned_potential_A": [[0.99, 2.22, 6.72], [2.99, 0.53, 7.59], [2.99, 5.28, 7.54], [1.0, 10.08, 8.72], [0.99, 4.04, 8.78], [2.99, 7.88, 9.7], [2.99, 1.49, 9.97], [0.99, 6.42, 10.8], [0.99, 11.21, 11.05], [2.99, 9.39, 11.87], [1.0, 3.57, 12.83], [2.99, 5.38, 13.61], [2.99, 0.63, 13.82], [1.0, 7.3, 14.71], [1.0, 2.0, 14.99], [2.99, 9.64, 15.71], [2.99, 4.33, 15.99], [1.0, 11.0, 16.88], [1.0, 6.26, 17.09], [2.99, 8.07, 17.87], [1.0, 2.25, 18.82], [2.99, 0.44, 19.6], [2.99, 5.18, 19.81], [1.0, 10.15, 20.7], [1.0, 3.82, 20.98], [2.99, 7.81, 21.7], [2.99, 1.49, 21.98], [1.0, 6.45, 22.87], [1.0, 11.2, 23.09], [2.99, 9.39, 23.86], [0.91, 3.92, 24.83], [2.86, 5.62, 26.1], [2.92, 0.53, 25.78], [0.91, 7.08, 27.64], [0.91, 2.26, 26.83], [2.9, 10.6, 27.89], [2.91, 3.84, 28.06], [0.91, 0.17, 29.2], [0.91, 5.52, 29.79], [2.91, 9.46, 31.29], [0.91, 3.85, 45.12], [2.91, 1.91, 44.0], [0.91, 3.85, 42.83], [0.91, 1.91, 41.54], [2.9, 3.85, 40.36], [0.91, 1.92, 39.23], [2.9, 1.91, 37.99], [0.91, 3.85, 36.85], [2.91, 1.89, 35.64], [2.91, 3.86, 34.43], [0.91, 1.92, 33.21], [2.91, 0.05, 32.0], [0.91, 11.61, 45.12], [2.91, 9.67, 44.0], [0.91, 11.61, 42.83], [0.91, 9.67, 41.54], [2.9, 11.61, 40.36], [0.91, 9.67, 39.23], [2.9, 9.67, 37.99], [0.91, 11.6, 36.84], [2.91, 9.61, 35.66], [2.91, 11.57, 34.38], [0.91, 9.66, 33.31], [2.9, 6.23, 31.39], [0.91, 7.73, 45.12], [2.91, 5.79, 44.0], [0.91, 7.73, 42.83], [0.91, 5.79, 41.54], [2.9, 7.73, 40.36], [0.91, 5.79, 39.23], [2.9, 5.79, 37.99], [0.91, 7.74, 36.86], [2.91, 5.84, 35.68], [2.9, 7.72, 34.25], [0.91, 5.74, 33.46], [2.91, 3.86, 32.07]], "relaxed_positions_A": [[0.99, 2.22, 6.72], [2.99, 0.53, 7.59], [2.99, 5.28, 7.54], [1.0, 10.08, 8.72], [0.99, 4.04, 8.78], [2.99, 7.88, 9.7], [2.99, 1.49, 9.97], [0.99, 6.42, 10.8], [0.99, 11.21, 11.05], [2.99, 9.39, 11.87], [1.0, 3.57, 12.83], [2.99, 5.38, 13.61], [2.99, 0.63, 13.82], [1.0, 7.3, 14.71], [1.0, 2.0, 14.99], [2.99, 9.64, 15.71], [2.99, 4.33, 15.99], [1.0, 11.0, 16.88], [1.0, 6.26, 17.09], [2.99, 8.07, 17.87], [1.0, 2.25, 18.82], [2.99, 0.44, 19.6], [2.99, 5.18, 19.81], [1.0, 10.15, 20.7], [1.0, 3.82, 20.98], [2.99, 7.81, 21.7], [2.99, 1.49, 21.98], [1.0, 6.45, 22.87], [1.0, 11.2, 23.09], [2.99, 9.39, 23.86], [0.91, 3.91, 24.79], [2.87, 5.6, 26.07], [2.91, 0.49, 25.76], [0.9, 7.06, 27.61], [0.91, 2.24, 26.79], [2.91, 10.6, 27.89], [2.9, 3.8, 28.02], [0.92, 0.2, 29.18], [0.91, 5.52, 29.78], [2.91, 9.53, 31.32], [0.92, 3.86, 45.24], [2.91, 1.92, 44.12], [0.92, 3.86, 42.95], [0.92, 1.92, 41.67], [2.91, 3.86, 40.49], [0.91, 1.92, 39.35], [2.91, 1.92, 38.12], [0.91, 3.85, 36.91], [2.91, 1.92, 35.67], [2.91, 3.88, 34.44], [0.91, 1.95, 33.24], [2.91, 0.11, 32.02], [0.92, 11.61, 45.24], [2.91, 9.68, 44.12], [0.92, 11.62, 42.95], [0.92, 9.68, 41.67], [2.91, 11.62, 40.49], [0.91, 9.68, 39.35], [2.91, 9.68, 38.12], [0.91, 11.62, 36.88], [2.91, 9.65, 35.74], [2.91, 11.6, 34.41], [0.91, 9.71, 33.37], [2.91, 6.24, 31.4], [0.92, 7.73, 45.24], [2.91, 5.8, 44.12], [0.92, 7.74, 42.95], [0.92, 5.8, 41.67], [2.91, 7.74, 40.49], [0.91, 5.8, 39.35], [2.91, 5.8, 38.12], [0.91, 7.74, 36.94], [2.91, 5.85, 35.74], [2.91, 7.75, 34.33], [0.91, 5.78, 33.52], [2.91, 3.9, 32.07]], "largest_force_eV_per_A": 0.015}, "notes_on_the_results": {"warnings": ["The joined cell has rearranged, moving an atom of Se in Sb₂Se₃ by 2.1 Å and an atom of Si in YSi₂ by 1.6 Å, and another search could end elsewhere.", "The crystals have begun to react or mix, and the values include that. These atoms have lost at least half of their shortest bonds to their own crystal, and are bonded to the other: 1 Se of Sb₂Se₃ (from Sb to Si)."]}, "run_times": ["structure search with the learned potential PET-MAD and D3 (76 atoms): 156 s on 16 vCPUs (AMD EPYC).", "r²SCAN+rVV10 potentials and edges of a bulk crystal in our DFT code (20 atoms): 27 s on 16 vCPUs (AMD EPYC).", "HSE06 band edges of a bulk crystal in our DFT code (20 atoms): 43 s on 16 vCPUs (AMD EPYC).", "r²SCAN+rVV10 relaxation of a slab in our DFT code, 3 runs (36 to 76 atoms): 39 to 155 s each on 16 vCPUs (AMD EPYC, Intel Xeon).", "r²SCAN+rVV10 single point of a slab in our DFT code, 3 runs (36 to 76 atoms): 25 to 185 s each on 16 vCPUs (AMD EPYC)."]}